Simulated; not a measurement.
{"series": "Pairs of Si on a site of Hf with a defect on a site of O in monoclinic HfO2, at the charge +2", "what_changes": "the partner", "about": "These values are gathered from the members' own records, and the series may have further members that aren't given here. A pair of members is compared in the methods that have both. The methods disagree on it if two put it in opposite orders, each by more than any stated margin, and it's otherwise too close to tell if one is within that margin. Signs are counted likewise. A percentage is null where the mean size is within the margin. Agreement between methods doesn't show that they're right.", "quantities": [{"quantity": "the relaxation volume with the Fermi level tied to the conduction band's edge, in Å³", "methods_and_checks": ["Plane-wave PAW DFT, from supercells' stresses, with each method on its own lattice. Against measurements, and as a share of their mean size, HSE06 missed the volumes of 12 dopants in Si, Ge, GaAs and diamond by 20% on average, the pressure shifts of 16 levels in Si, Ge, GaAs and InP by 19%, and the traceless dipoles of 6 defects in Si and diamond by 26%, with every clear sign right. Most of those levels' shifts are largely the band's own. No other host was checked, and so no oxide or nitride."], "members": [{"member": "C on a site of O", "HSE06": -1.8, "DD-r²SCAN": -0.6, "r²SCAN": -0.7}, {"member": "N on a site of O", "HSE06": 2.6, "DD-r²SCAN": 3.3, "r²SCAN": 3.2}, {"member": "a vacancy of O", "HSE06": -1.5, "DD-r²SCAN": -0.1, "r²SCAN": -0.3}], "agreement": {"margin": 0.7, "all methods": {"on_each_member's_sign": {"agree": 1, "disagree": 0, "too_close_to_tell": 2}, "on_each_pair's_order": {"agree": 2, "disagree": 0, "too_close_to_tell": 1}}, "DD-r²SCAN against HSE06": {"on_each_member's_sign": {"agree": 1, "disagree": 0, "too_close_to_tell": 2}, "on_each_pair's_order": {"agree": 2, "disagree": 0, "too_close_to_tell": 1}, "mean_difference": 1.1, "mean_absolute_difference_as_percent_of_the_mean_size": 55.9, "mean_absolute_difference_in_changes_between_members_as_percent_of_their_mean_size": 15.9}, "r²SCAN against HSE06": {"on_each_member's_sign": {"agree": 1, "disagree": 0, "too_close_to_tell": 2}, "on_each_pair's_order": {"agree": 2, "disagree": 0, "too_close_to_tell": 1}, "mean_difference": 0.967, "mean_absolute_difference_as_percent_of_the_mean_size": 49.2, "mean_absolute_difference_in_changes_between_members_as_percent_of_their_mean_size": 13.6}}}]}